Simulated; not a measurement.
{"formula": "KSb2Cl7", "space_group": "P-1", "property": "orbital make-up of the electronic states", "method": {"name": "r²SCAN+rVV10, with Löwdin's projections of the states", "program": "our DFT code", "known_error": "In our tests on 61 crystals, our DFT code and VASP agreed within 0.05 eV on a centre and 1 point on a share nine times in ten, but another choice of orbitals often changes a share by 10 to 60% of itself, and typically moves a centre by 0.1 eV, or by 0.3 for an early metal's d and 0.7 for a metal's p."}, "notes": ["Our DFT code projects the states on free atoms' orbitals, made orthogonal by Löwdin's method, and our own script averages over energy, so counts and shares are approximate.", "A shell's centre is the mean energy of the middle 80% of its filled states, over all its element's atoms, and its marks are the means around their 10% and 90% points. Its count includes its share of the bonds, so a formally empty shell has one too.", "Energies are from the valence-band top, and states are counted down to −17 eV. A shell may have gaps between its marks, so its centre is a mean and needn't be a level. Weight in a distant band can pull a mark far out, and the centre too.", "The shares of the highest filled and the lowest empty state are means over any states that are degenerate with them. Those within 0.3 eV can differ, since a flatter band nearby can outweigh that state.", "The rest of the states lies in shells that aren't named, such as most elements' outer s, or in no orbital, as between the atoms. Most metals' empty p shells aren't projected on, so their neighbours' counts and shares take in part of that weight.", "These states are calculated without spin–orbit coupling, which would split Sb 5p.", "The remaining notes are on the crystal's structure and ground state.", "The gap of a halide in r²SCAN+rVV10 is typically 25 to 35% too narrow, by our tests."], "structure": {"cell": {"a": 6.796, "b": 8.86, "c": 10.54, "alpha": 76.22, "beta": 74.95, "gamma": 72.85}, "sites": [["K", "2i", 0.0848, 0.1779, 0.1385], ["Sb", "2i", 0.2937, 0.6424, 0.1537], ["Sb", "2i", 0.4695, 0.2521, 0.5031], ["Cl", "2i", 0.0859, 0.2564, 0.81], ["Cl", "2i", 0.2534, 0.501, 0.9839], ["Cl", "2i", 0.2215, 0.3349, 0.3377], ["Cl", "2i", 0.2585, 0.8524, 0.3291], ["Cl", "2i", 0.2962, 0.9501, 0.6236], ["Cl", "2i", 0.3365, 0.8718, 0.9764], ["Cl", "2i", 0.3231, 0.565, 0.6362]], "relaxed_in": "r²SCAN+rVV10", "starting_structure": "a guess, made by putting other elements into another crystal's structure, and relaxing or resizing it with learned potentials"}, "values": {"filled_shells": {"K 3p": {"electrons_per_atom": 6.0, "centre_eV": -11.93, "lower_mark_eV": -12.0, "upper_mark_eV": -11.9}, "Sb 5s": {"electrons_per_atom": 1.9, "centre_eV": -6.9, "lower_mark_eV": -12.4, "upper_mark_eV": -0.2}, "Sb 5p": {"electrons_per_atom": 2.0, "centre_eV": null, "lower_mark_eV": null, "upper_mark_eV": -1.6}, "Cl 3p": {"electrons_per_atom": 5.5, "centre_eV": -1.98, "lower_mark_eV": -4.0, "upper_mark_eV": -0.7}}, "shares_within_0.3_eV_of_the_valence_band_top_percent": {"Cl 3p": 74, "Sb 5s": 18, "Sb 5p": 7, "the rest": 1}, "shares_within_0.3_eV_of_the_conduction_band_bottom_percent": {"Sb 5p": 64, "Cl 3p": 22, "Sb 5s": 2, "the rest": 12}, "shares_of_the_highest_filled_state_percent": {"Cl 3p": 74, "Sb 5s": 19, "Sb 5p": 6, "the rest": 1}, "shares_of_the_lowest_empty_state_percent": {"Sb 5p": 62, "Cl 3p": 22, "Sb 5s": 3, "the rest": 13}}, "ground_state": {"method": "r²SCAN+rVV10", "program": "our DFT code", "energy_above_hull_meV_per_atom": 2, "magnetic_order": "none"}, "notes_on_the_results": {"notes": ["Part of Sb 5p lies far down, among the s bands, which pull its lower mark down to −14.5 eV, and can pull its centre too, which comes out at −4.71 eV, so neither is given as a value.", "The highest energy at which K 3p holds most of the states is −11.89 eV, and the next band begins 3.40 eV above that."]}, "run_times": {"this_property": ["Our DFT code, r²SCAN+rVV10 single point with density of states (20 atoms, 36 k-points, 378-point k-mesh for the density of states): 66 s on 16 vCPUs (AMD EPYC)."]}}